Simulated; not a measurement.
{"series": "Core-level shifts of the host's atoms around a guest on a site of C next to an interstitial C in diamond", "what_changes": "the guest and the charge, and with them at times the shape or the kind of site", "about": "These values are gathered from the members' own records, and the series may have further members that aren't given here. A pair of members is compared in the methods that have both. The methods disagree on it if two put it in opposite orders, each by more than any stated margin, and it's otherwise too close to tell if one is within that margin. Signs are counted likewise. A percentage is null where the mean size is within the margin. Agreement between methods doesn't show that they're right.", "quantities": [{"quantity": "the C 1s shift of the defect's own C, or else of the one whose bonds it changes most, or if our count of bonds finds none, of the one within 5.5 Å that has the largest initial-state shift, against its own site in the perfect crystal (or, if it's on none, the mean of the sites), in eV", "methods_and_checks": ["Each is a ΔSCF shift in VASP, with a whole core hole, on r²SCAN's structure in a cell of 216 sites, and is positive for a higher binding energy. A small v is a vacancy. This method missed its lab check: r²SCAN's shifts of hosts' atoms were a mean 56% off those measured for the same bonds at surfaces, at interfaces and in films, mostly too large at charged defects and too small at neutral ones, and its shifts of guests were 89% off. That of Si–H in silicon had the wrong sign, and no metal's line was checked. With one k-point, atoms that should be alike beside a deep defect in silicon can differ in their places and shifts, and the most shifted of them is the one given. This host has shown the same error."], "members": [{"member": "As_C–C_i(-1)", "note": "The C is part of the defect itself, on no site of C's own or sharing one, and has 3 C at 1.29 to 1.37 Å.", "r²SCAN": -3.61, "HSE06": -3.71, "PBEsol": -3.54}, {"member": "Ge_C–C_i(-2)", "note": "The C is part of the defect itself, on no site of C's own or sharing one, and has 3 C at 1.29 to 1.37 Å.", "r²SCAN": -4.69, "HSE06": -4.8, "PBEsol": -4.61}, {"member": "Mg_C–C_i(-2)", "note": "The C is part of the defect itself, on no site of C's own or sharing one, and has 4 C at 1.33 to 1.52 Å.", "r²SCAN": -2.68, "HSE06": -2.79, "PBEsol": -2.64}, {"member": "S_C–C_i(+2)", "note": "The C is part of the defect itself, on no site of C's own or sharing one, and has 3 C at 1.32 to 1.47 Å and 1 S at 1.92 Å. With the hole the far atoms feel only part of the charge that they do of a hole in the perfect crystal (72% in r²SCAN and 67% in PBEsol). So some charge may have fallen towards that hole, or another final state may lie close by, and this shift is less sure.", "r²SCAN": 0.19, "HSE06": 0.26, "PBEsol": 0.17}, {"member": "Si_C–C_i(-2)", "note": "The C is part of the defect itself, on no site of C's own or sharing one, and has 3 C at 1.29 to 1.37 Å.", "r²SCAN": -4.64, "HSE06": -4.76, "PBEsol": -4.55}, {"member": "Sn_C–C_i(-2)", "note": "The C is part of the defect itself, on no site of C's own or sharing one, and has 3 C at 1.30 to 1.37 Å and 1 Sn at 2.46 Å.", "r²SCAN": -4.64, "HSE06": -4.75, "PBEsol": -4.58}], "agreement": {"margin": 0.1, "all methods": {"on_each_member's_sign": {"agree": 6, "disagree": 0}, "on_each_pair's_order": {"agree": 12, "disagree": 0, "too_close_to_tell": 3}}, "HSE06 against r²SCAN": {"on_each_member's_sign": {"agree": 6, "disagree": 0}, "on_each_pair's_order": {"agree": 12, "disagree": 0, "too_close_to_tell": 3}, "mean_difference": -0.08, "mean_absolute_difference_as_percent_of_the_mean_size": 3.0, "mean_absolute_difference_in_changes_between_members_as_percent_of_their_mean_size": 3.1}, "PBEsol against r²SCAN": {"on_each_member's_sign": {"agree": 6, "disagree": 0}, "on_each_pair's_order": {"agree": 12, "disagree": 0, "too_close_to_tell": 3}, "mean_difference": 0.0533, "mean_absolute_difference_as_percent_of_the_mean_size": 1.8, "mean_absolute_difference_in_changes_between_members_as_percent_of_their_mean_size": 2.2}}}]}